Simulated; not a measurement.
{"formula": "Nb10Ge6N", "space_group": "P-31m", "property": "plasma frequency and Fermi velocity", "method": {"name": "r²SCAN", "program": "The DFT code and BoltzTraP2 26.3.1", "known_error": "In our tests on 28 metals, its plasma frequencies missed the measured ones by 13% in the median and were mostly too high, most of all in the magnets Fe and FeSn, at 1.7 and 2.6 times the measured."}, "notes": ["BoltzTraP2 interpolated the bands from 666 irreducible k-points. The sums over the Fermi surface are at 300 K, without spin–orbit coupling. The plasma frequency is Drude's, unscreened. All electrons are taken to have one mean free path λ, which isn't calculated. Correlations that make electrons heavier are left out."], "values": {"plasma_frequency_eV": 3.09, "rms_fermi_velocity_1e5_m_per_s": 3.15, "resistivity_times_mean_free_path_1e-16_ohm_m2": 17.3, "lowest_plasma_frequency_eV": 2.91, "highest_plasma_frequency_eV": 3.43, "resistivity_times_mean_free_path_along_best_axis_1e-16_ohm_m2": 14.6, "resistivity_times_mean_free_path_along_worst_axis_1e-16_ohm_m2": 19.0}, "structure": {"cell": {"a": 7.668, "c": 5.297}, "sites": [["Nb", "2c", "1/3", "2/3", 0], ["Nb", "2d", "1/3", "2/3", 0.5], ["Nb", "6k", 0.2379, 0, 0.2402], ["Ge", "6k", 0.3992, 0, 0.743], ["N", "1a", 0, 0, 0]], "relaxed_in": "r²SCAN", "starting_structure": "a guess, made by putting other elements into another crystal's structure, and relaxing or resizing it with learned potentials"}, "ground_state": {"method": "r²SCAN", "program": "dft", "energy_above_hull_meV_per_atom": 0, "magnetic_order": "none"}, "notes_on_the_results": {"notes": ["The plasma frequency is 2.91 eV in the ab plane and 3.43 along c, with a root mean square of 3.09. On their own k-mesh, these sums have 0.59 states per eV and atom at the Fermi level.", "The resistivity times λ is 19.0 × 10⁻¹⁶ Ω m² in the ab plane and 14.6 along c, with a harmonic mean of 17.3."]}, "run_times": {"this_property": ["r²SCAN single point with band energies, 7 runs (17 atoms, 200 k-points): from 14 s (bands at 44 k-points) to 39 s (bands at 666 k-points) on 16 vCPUs (AMD EPYC), summing to 3.1 min.", "BoltzTraP2, band interpolation and Boltzmann transport, 4 runs (17 atoms): from 2 s (8 bands, 108 irreducible k-points) to 4 s (9 bands, 666 irreducible k-points) on 4 vCPUs (AMD EPYC), summing to 13 s.", "Together these used 50 vCPU-minutes."]}}